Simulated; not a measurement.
{"series": "Ordered monolayers: R–SH → RS* + H*; bare GaN(10-10); 3.04 molecules per nm²", "what_changes": "the tail", "about": "These values are gathered from the members' own records, and the series may have further members that aren't given here. A pair of members is compared in the methods that have both. The methods disagree on it if two put it in opposite orders, each by more than any stated margin, and it's otherwise too close to tell if one is within that margin. Signs are counted likewise. A percentage is null where the mean size is within the margin. Agreement between methods doesn't show that they're right.", "quantities": [{"quantity": "the energy of the equation, per molecule, in eV", "methods_and_checks": ["Plane-wave PAW DFT in VASP 6.6.1, at 0 K with no vibrations. rev-vdW-DF2 relaxed the structures, and r²SCAN+rVV10, optB88-vdW and BEEF-vdW are single points on those. These calculations missed our marks against measured monolayers, as their changes of work function are off by 69 to 87%, mostly too negative, and their energies are unchecked. A second, harder search of 55 random layers found a packing over 0.1 eV lower for 3 of them, by up to 0.3 eV (16%). It moved their changes of work function, which depend strongly on the packing, by about 0.14 eV (12%) on average, and by up to 1.6 eV."], "members": [{"member": "R = ethyl", "rev-vdW-DF2": -2.83, "r²SCAN+rVV10": -3.06, "optB88-vdW": -2.96, "BEEF-vdW": -2.57}, {"member": "R = butyl", "rev-vdW-DF2": -3.0, "r²SCAN+rVV10": -3.25, "optB88-vdW": -3.19, "BEEF-vdW": -2.65}, {"member": "R = 1H,1H,2H,2H-perfluorohexyl", "rev-vdW-DF2": -3.12, "r²SCAN+rVV10": -3.41, "optB88-vdW": -3.45, "BEEF-vdW": -3.05}, {"member": "R = pentafluorophenyl", "rev-vdW-DF2": -3.08, "r²SCAN+rVV10": -3.47, "optB88-vdW": -3.36, "BEEF-vdW": -2.77}, {"member": "R = phenyl", "rev-vdW-DF2": -3.01, "r²SCAN+rVV10": -3.26, "optB88-vdW": -3.2, "BEEF-vdW": -2.7}, {"member": "R = benzyl", "rev-vdW-DF2": -3.05, "r²SCAN+rVV10": -3.28, "optB88-vdW": -3.27, "BEEF-vdW": -2.74}, {"member": "R = octyl", "rev-vdW-DF2": -3.35, "r²SCAN+rVV10": -3.59, "optB88-vdW": -3.68, "BEEF-vdW": -2.94}, {"member": "R = 1H,1H,2H,2H-perfluorodecyl", "rev-vdW-DF2": -3.38, "r²SCAN+rVV10": -3.72, "optB88-vdW": -3.94, "BEEF-vdW": -3.39}, {"member": "R = 11-aminoundecyl", "rev-vdW-DF2": -3.68, "r²SCAN+rVV10": -3.93, "optB88-vdW": -4.14, "BEEF-vdW": -3.18}, {"member": "R = 11-hydroxyundecyl", "rev-vdW-DF2": -3.62, "r²SCAN+rVV10": -3.86, "optB88-vdW": -4.08, "BEEF-vdW": -3.22}, {"member": "R = undec-10-enyl", "rev-vdW-DF2": -3.57, "r²SCAN+rVV10": -3.82, "optB88-vdW": -3.99, "BEEF-vdW": -3.12}, {"member": "R = 12,12,12-trifluorododecyl", "rev-vdW-DF2": -3.69, "r²SCAN+rVV10": -3.94, "optB88-vdW": -4.19, "BEEF-vdW": -3.28}, {"member": "R = biphenyl-4-yl", "rev-vdW-DF2": -3.39, "r²SCAN+rVV10": -3.63, "optB88-vdW": -3.73, "BEEF-vdW": -3.04}, {"member": "R = dodecyl", "rev-vdW-DF2": -3.63, "r²SCAN+rVV10": -3.85, "optB88-vdW": -4.1, "BEEF-vdW": -3.2}, {"member": "R = octadecyl", "rev-vdW-DF2": -4.19, "r²SCAN+rVV10": -4.41, "optB88-vdW": -4.86, "BEEF-vdW": -3.64}], "agreement": {"margin": 0.1, "all methods": {"on_each_member's_sign": {"agree": 15, "disagree": 0}, "on_each_pair's_order": {"agree": 75, "disagree": 6, "too_close_to_tell": 24}}, "r²SCAN+rVV10 against rev-vdW-DF2": {"on_each_member's_sign": {"agree": 15, "disagree": 0}, "on_each_pair's_order": {"agree": 85, "disagree": 0, "too_close_to_tell": 20}, "mean_difference": -0.259, "mean_absolute_difference_as_percent_of_the_mean_size": 7.7, "mean_absolute_difference_in_changes_between_members_as_percent_of_their_mean_size": 10.7}, "optB88-vdW against rev-vdW-DF2": {"on_each_member's_sign": {"agree": 15, "disagree": 0}, "on_each_pair's_order": {"agree": 85, "disagree": 0, "too_close_to_tell": 20}, "mean_difference": -0.37, "mean_absolute_difference_as_percent_of_the_mean_size": 11.0, "mean_absolute_difference_in_changes_between_members_as_percent_of_their_mean_size": 43.1}, "BEEF-vdW against rev-vdW-DF2": {"on_each_member's_sign": {"agree": 15, "disagree": 0}, "on_each_pair's_order": {"agree": 75, "disagree": 6, "too_close_to_tell": 24}, "mean_difference": 0.34, "mean_absolute_difference_as_percent_of_the_mean_size": 10.1, "mean_absolute_difference_in_changes_between_members_as_percent_of_their_mean_size": 38.7}}}, {"quantity": "the change of work function, in eV", "methods_and_checks": ["Plane-wave PAW DFT in VASP 6.6.1, at 0 K with no vibrations. rev-vdW-DF2 relaxed the structures, and r²SCAN+rVV10, optB88-vdW and BEEF-vdW are single points on those. These calculations missed our marks against measured monolayers, as their changes of work function are off by 69 to 87%, mostly too negative, and their energies are unchecked. A second, harder search of 55 random layers found a packing over 0.1 eV lower for 3 of them, by up to 0.3 eV (16%). It moved their changes of work function, which depend strongly on the packing, by about 0.14 eV (12%) on average, and by up to 1.6 eV."], "members": [{"member": "R = ethyl", "rev-vdW-DF2": -0.34, "r²SCAN+rVV10": -0.27, "optB88-vdW": -0.32, "BEEF-vdW": -0.21}, {"member": "R = butyl", "rev-vdW-DF2": -0.29, "r²SCAN+rVV10": -0.21, "optB88-vdW": -0.27, "BEEF-vdW": -0.17}, {"member": "R = 1H,1H,2H,2H-perfluorohexyl", "rev-vdW-DF2": 0.86, "r²SCAN+rVV10": 0.94, "optB88-vdW": 0.88, "BEEF-vdW": 0.99}, {"member": "R = pentafluorophenyl", "rev-vdW-DF2": 0.46, "r²SCAN+rVV10": 0.5, "optB88-vdW": 0.47, "BEEF-vdW": 0.58}, {"member": "R = phenyl", "rev-vdW-DF2": -0.28, "r²SCAN+rVV10": -0.21, "optB88-vdW": -0.26, "BEEF-vdW": -0.15}, {"member": "R = benzyl", "rev-vdW-DF2": -1.13, "r²SCAN+rVV10": -1.09, "optB88-vdW": -1.12, "BEEF-vdW": -1.03}, {"member": "R = octyl", "rev-vdW-DF2": -0.24, "r²SCAN+rVV10": -0.17, "optB88-vdW": -0.23, "BEEF-vdW": -0.12}, {"member": "R = 1H,1H,2H,2H-perfluorodecyl", "rev-vdW-DF2": 0.16, "r²SCAN+rVV10": 0.21, "optB88-vdW": 0.18, "BEEF-vdW": 0.27}, {"member": "R = 11-aminoundecyl", "rev-vdW-DF2": -0.8, "r²SCAN+rVV10": -0.74, "optB88-vdW": -0.79, "BEEF-vdW": -0.67}, {"member": "R = 11-hydroxyundecyl", "rev-vdW-DF2": -0.57, "r²SCAN+rVV10": -0.5, "optB88-vdW": -0.55, "BEEF-vdW": -0.44}, {"member": "R = undec-10-enyl", "rev-vdW-DF2": -0.06, "r²SCAN+rVV10": 0.02, "optB88-vdW": -0.05, "BEEF-vdW": 0.06}, {"member": "R = 12,12,12-trifluorododecyl", "rev-vdW-DF2": 0.64, "r²SCAN+rVV10": 0.72, "optB88-vdW": 0.65, "BEEF-vdW": 0.75}, {"member": "R = biphenyl-4-yl", "rev-vdW-DF2": -0.71, "r²SCAN+rVV10": -0.66, "optB88-vdW": -0.71, "BEEF-vdW": -0.61}, {"member": "R = dodecyl", "rev-vdW-DF2": -0.14, "r²SCAN+rVV10": -0.06, "optB88-vdW": -0.12, "BEEF-vdW": -0.03}, {"member": "R = octadecyl", "rev-vdW-DF2": -0.22, "r²SCAN+rVV10": -0.15, "optB88-vdW": -0.21, "BEEF-vdW": -0.11}], "agreement": {"margin": 0.3, "all methods": {"on_each_member's_sign": {"agree": 7, "disagree": 0, "too_close_to_tell": 8}, "on_each_pair's_order": {"agree": 73, "disagree": 0, "too_close_to_tell": 32}}, "r²SCAN+rVV10 against rev-vdW-DF2": {"on_each_member's_sign": {"agree": 7, "disagree": 0, "too_close_to_tell": 8}, "on_each_pair's_order": {"agree": 73, "disagree": 0, "too_close_to_tell": 32}, "mean_difference": 0.066, "mean_absolute_difference_as_percent_of_the_mean_size": 14.3, "mean_absolute_difference_in_changes_between_members_as_percent_of_their_mean_size": 2.6}, "optB88-vdW against rev-vdW-DF2": {"on_each_member's_sign": {"agree": 8, "disagree": 0, "too_close_to_tell": 7}, "on_each_pair's_order": {"agree": 73, "disagree": 0, "too_close_to_tell": 32}, "mean_difference": 0.014, "mean_absolute_difference_as_percent_of_the_mean_size": 3.0, "mean_absolute_difference_in_changes_between_members_as_percent_of_their_mean_size": 1.1}, "BEEF-vdW against rev-vdW-DF2": {"on_each_member's_sign": {"agree": 7, "disagree": 0, "too_close_to_tell": 8}, "on_each_pair's_order": {"agree": 73, "disagree": 0, "too_close_to_tell": 32}, "mean_difference": 0.118, "mean_absolute_difference_as_percent_of_the_mean_size": 25.7, "mean_absolute_difference_in_changes_between_members_as_percent_of_their_mean_size": 2.0}}}]}